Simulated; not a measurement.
{"formula": "Y3InC3", "space_group": "Pmma", "property": "Bader charges", "method": {"name": "r²SCAN, with Bader's analysis of the density", "program": "our DFT code", "known_error": "In our tests on over 100 crystals, our DFT code's and VASP's mean charges of an element differed by 0.01 e in the median, and by about 0.3 e at most, in perchlorates, where our DFT code's match a calculation with all the electrons."}, "notes": ["Sites are numbered by element in the order of the structure's list, and are given only where an element's atoms differ by 0.05 e or more.", "A Bader charge is not an oxidation state: in a salt it's usually smaller, and in an alloy it also counts how the atoms share the space.", "Our own script averages the atoms' charges, and gives any maximum of the density on a bond between two like atoms of a non-metal or metalloid to those atoms.", "Electrons between the atoms, as in an electride, count as an atom's unless the density has a maximum there."], "structure": {"cell": {"a": 7.11, "b": 3.585, "c": 10.278}, "sites": [["Y", "2e", 0.25, 0, 0.0399], ["Y", "4j", 0.0138, 0.5, 0.2915], ["In", "2e", 0.25, 0, 0.5049], ["C", "2e", 0.25, 0, 0.2806], ["C", "4j", 0.0074, 0.5, 0.9362]], "relaxed_in": "r²SCAN", "starting_structure": "a guess, made by putting other elements into another crystal's structure, and relaxing or resizing it with learned potentials"}, "values": {"mean_charges_e": {"Y": 1.74, "In": -0.82, "C": -1.47}, "charges_of_unlike_sites_e": {"Y1": 1.85, "Y2": 1.68, "C1": -2.02, "C2": -1.19}, "mean_basin_volumes_Å3": {"Y": 16.2, "In": 33.1, "C": 16.5}}, "ground_state": {"method": "r²SCAN", "program": "our DFT code", "energy_above_hull_meV_per_atom": 21, "magnetic_order": "none"}, "run_times": {"this_property": ["Our DFT code, r²SCAN single point with Bader charges (14 atoms, 336 k-points): 13 s on 16 vCPUs (AMD EPYC)."]}}